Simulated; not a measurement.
{"material": "R-3m Bi₂Te₃(0001) on P-3m1 SrZn₂As₂(0001)", "family": "junctions of semiconductors and insulators", "design": {"substrate": "SrZn2As2", "film": "Bi2Te3", "fit": 1}, "method": "One abrupt interface between two stoichiometric slabs in vacuum, at 0 K, with the film strained to the substrate. Indices are on the axes of each space group's standard setting. Each crystal was relaxed beforehand in r²SCAN+rVV10 in VASP. The learned potential PET-MAD ranked its faces and endings, and with D3 chose the arrangement, and but for magnetic metals and some other magnets set the film's thinning and inner displacements and each slab's far face, which DFT holds as they are. r²SCAN+rVV10 in our DFT code (PAW, 480 eV, dipole correction) relaxed up to 6 Å on each side of the interface, and the same atoms of each slab alone, for up to three pairs of endings. The values are those of the pair with the highest work of separation less the cost of its two cuts, which is the potential's less what the bare slabs gain in DFT. Band edges are those of the unstrained bulk crystals in HSE06, plus any spin–orbit shift, lined up by the atoms' potentials in each slab's middle, and followed to the interface along any field there. The spin–orbit shifts of Bi₂Te₃ are HSE06's own, on that build. They're how far the whole zone's edges move, against the mean potential, when the coupling is turned on. The spin–orbit shifts of SrZn₂As₂ are from r²SCAN in VASP.", "check_against_measurements": {"summary": "The valence offsets were compared with published measurements on 103 pairs, whatever face was measured, and the conduction offsets on 40, many of them derived from measured gaps. They were 0.91 and 0.93 eV off (root mean square). Half of the valence offsets were within 0.38 eV, but 19 missed by over 1 eV, and the worst by 3.9 eV. Sorted afterwards, those with a face that is said to be made neutral by a partly filled plane, or with a warning of a field, did no better than predicting no change, and those with a gap of over 6 eV were about 1.2 eV off. The work and the dipole are unchecked. About a fifth of the library was added after this comparison: most of its magnets, ordered alloys and semimetals, every crystal of over 24 atoms, and those with Pr, Nd or a noble gas.", "properties": {"valence offset": {"bar": "missed, with a mean error in a change of 0.92 eV, against a bar of 0.35 and 1.76 for predicting no change", "least_change_taken_as_resolved": "0.95 eV"}, "conduction offset": {"bar": "missed, with a mean error in a change of 0.70 eV, against a bar of 0.35 and 1.42 for predicting no change", "least_change_taken_as_resolved": "0.95 eV"}}}, "known_limit": "Our DFT code often warns that a k-mesh, which is shifted off Γ, lacks the crystal's symmetry. For 107 bulk crystals with that warning, the HSE06 gaps were within 0.1 eV of VASP's. Its effect on the slabs is untested.", "warnings": ["Nothing tests how far the two crystals would react in time, or whether this interface could be grown. Other faces, endings or oxygen contents can give very different values."], "caution": "Some of these results are doubtful; see the notes after them.", "substrate": {"formula": "SrZn2As2", "space_group": "P-3m1", "lattice_lengths_A": [4.202, 4.202, 7.247], "face": "(0001)", "cells_in_the_ending": 1, "outer_planes_before_relaxing": "Zn, As at 0.7 Å, Sr at 2.7 Å", "on_the_relaxed_bare_face": "each element's outermost atom lies at a depth of 0.0 Å for Zn, 0.3 Å for As and 2.5 Å for Sr", "hse06_gap_eV": 1.09, "r2scan_rvv10_gap_without_spin_orbit_coupling_eV": 0.73, "spin_orbit_coupling_included": true, "bare_ionisation_energy_eV": 4.71, "bare_electron_affinity_eV": 3.62}, "film": {"formula": "Bi2Te3", "space_group": "R-3m", "lattice_lengths_A": [4.393, 4.393, 31.582], "face": "(0001)", "cells_in_the_ending": 1, "outer_planes_before_relaxing": "Te, Bi at 1.7 Å", "on_the_relaxed_bare_face": "each element's outermost atom lies at a depth of 0.0 Å for Te and 1.8 Å for Bi", "note": "The lattice lengths are the unstrained crystal's, and the bare levels the strained film's.", "hse06_gap_eV": 0.08, "r2scan_rvv10_gap_without_spin_orbit_coupling_eV": 0.72, "spin_orbit_coupling_included": true, "bare_ionisation_energy_eV": 5.16, "bare_electron_affinity_eV": 5.08}, "fit": "1 cell of Bi₂Te₃(0001) on 1 of SrZn₂As₂(0001), with [2-1-10] along [11-20], in 15.3 Å² and 35 atoms; the film is strained by −4.3% and −4.3% in the plane and +4.9% along its normal", "values": {"valence_offset_eV": null, "conduction_offset_eV": null, "work_of_separation_J_per_m2": 0.46, "shortest_distance_across_A": 2.87, "interface_dipole_eV": null, "alignment": null}, "standard_errors": {"valence_offset_eV": null, "conduction_offset_eV": null, "interface_dipole_eV": null}, "definitions": {"valence_offset_eV": "The film's valence edge less the substrate's.", "conduction_offset_eV": "The film's conduction edge less the substrate's.", "work_of_separation_J_per_m2": "The energy to part the interface into two relaxed slabs, with the film still strained.", "shortest_distance_across_A": "The shortest distance between an atom of the substrate and one of the film.", "interface_dipole_eV": "How far joining raises the film's levels against the substrate's, from where a common vacuum level puts them.", "standard_errors": "Rough allowances for tied endings, a field in a slab, charge in r²SCAN's bands or a semimetal's gap on the k-mesh. They aren't statistical, and leave out the method's own error."}, "search": ["the learned potential PET-MAD, with D3's dispersion, relaxed 32 placings, and has a work of separation of 0.61 J/m² for this one", "SrZn₂As₂ ends, before relaxing and in one cell of its face, in Zn, As at 0.7 Å, Sr at 2.7 Å", "Bi₂Te₃ ends, before relaxing and in one cell of its face, in Te, Bi at 1.7 Å"], "other_endings": [], "bonding": "shortest distance across 2.87 Å (Te–Zn, the film's atom first); contacts within 1.17 times their covalent radii and 0.7 Å of both atoms' shortest: Te–Zn 6.5 per nm² at 2.87 Å", "structure": {"cell_A": [[4.202, 0.0, 0.0], [-2.101, 3.639, 0.0], [0.0, 0.0, 76.8]], "symbols": "Zn As Sr As Zn Zn As Sr As Zn Zn As Sr As Zn Zn As Sr As Zn Te Bi Te Bi Te Te Bi Te Bi Te Te Bi Te Bi Te", "substrate_atoms": 20, "positions_from_the_learned_potential_A": [[2.1, 1.21, 8.63], [-0.0, 2.43, 8.98], [0.0, 0.0, 11.08], [2.1, 1.21, 13.06], [-0.0, 2.43, 13.78], [2.1, 1.21, 15.64], [-0.0, 2.43, 16.36], [0.0, 0.0, 18.33], [2.1, 1.21, 20.3], [-0.0, 2.43, 21.02], [2.1, 1.21, 22.89], [-0.0, 2.43, 23.61], [0.0, 0.0, 25.58], [2.1, 1.21, 27.55], [-0.0, 2.43, 28.27], [2.1, 1.21, 30.14], [-0.0, 2.42, 30.84], [2.1, 3.64, 32.84], [2.1, 1.21, 34.83], [-0.0, 2.42, 35.37], [2.1, 1.23, 68.17], [0.0, 0.01, 66.37], [0.0, 2.44, 64.22], [2.1, 1.22, 62.1], [0.0, 0.01, 60.29], [0.0, 2.43, 57.12], [2.1, 1.22, 55.31], [0.0, 0.01, 53.19], [0.0, 2.43, 51.05], [2.1, 1.22, 49.24], [0.0, 0.01, 46.08], [0.0, 2.43, 44.27], [2.11, 1.22, 42.13], [0.01, 0.0, 40.0], [0.01, 2.43, 38.19]], "relaxed_positions_A": [[2.1, 1.21, 8.63], [-0.0, 2.43, 8.98], [0.0, 0.0, 11.08], [2.1, 1.21, 13.06], [0.0, 2.43, 13.78], [2.1, 1.21, 15.64], [0.0, 2.43, 16.36], [0.0, 0.0, 18.33], [2.1, 1.21, 20.3], [0.0, 2.43, 21.02], [2.1, 1.21, 22.89], [0.0, 2.43, 23.61], [0.0, 0.0, 25.58], [2.1, 1.21, 27.55], [0.0, 2.43, 28.27], [2.1, 1.21, 30.14], [0.0, 2.43, 30.85], [2.1, 3.64, 32.82], [2.1, 1.21, 34.87], [0.0, 2.43, 35.34], [2.1, 1.23, 68.16], [-0.0, 0.02, 66.35], [-0.0, 2.44, 64.21], [2.1, 1.22, 62.08], [0.0, 0.01, 60.28], [0.0, 2.43, 57.11], [2.1, 1.22, 55.3], [0.0, 0.01, 53.17], [0.0, 2.43, 51.04], [2.1, 1.22, 49.23], [0.0, 0.01, 46.07], [0.0, 2.43, 44.26], [2.1, 1.22, 42.13], [0.0, 0.0, 40.02], [0.0, 2.43, 38.21]], "largest_force_eV_per_A": 0.015}, "notes_on_the_results": {"warnings": ["Spin–orbit coupling may close or invert Bi₂Te₃'s gap, so its edges may be out by a few tenths of an eV.", "The comparison with measurements had no search of the whole zone, and took every spin–orbit shift from r²SCAN, so it doesn't test how the edges of Bi₂Te₃ are found here."], "why_null": "Values of valence_offset_eV, conduction_offset_eV, interface_dipole_eV and alignment that aren't known to be sound are left out."}, "run_times": ["structure search with the learned potential PET-MAD and D3 (35 atoms): 86 s on 16 vCPUs (AMD EPYC).", "r²SCAN+rVV10 potentials and edges of a bulk crystal in our DFT code, 2 runs (5 atoms): 5 to 7 s each on 16 vCPUs (AMD EPYC).", "HSE06 band edges of a bulk crystal in our DFT code, 2 runs (5 atoms): 7 to 10 s each on 16 vCPUs (AMD EPYC).", "r²SCAN+rVV10 relaxation of a slab in our DFT code, 3 runs (15 to 35 atoms): 21 to 316 s each on 16 vCPUs (AMD EPYC, Intel Xeon).", "r²SCAN+rVV10 single point of a slab in our DFT code, 3 runs (15 to 35 atoms): 17 to 95 s each on 16 vCPUs (Intel Xeon).", "HSE06 band edges of SrZn₂As₂, at listed points and over the zone, in our DFT code (5 atoms): 10 s on 16 vCPUs (AMD EPYC).", "HSE06 band edges of Bi₂Te₃, at listed points and over the zone, in our DFT code (5 atoms): 14 s on 16 vCPUs (AMD EPYC).", "HSE06 band edges of Bi₂Te₃ over the zone, without and with spin–orbit coupling, each started from r²SCAN, in our DFT code (5 atoms): 174 s on 16 vCPUs (Intel Xeon)."]}